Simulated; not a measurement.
{"property": "ideal tensile strength", "host": "Ru", "host_structure": "hcp", "load": "tension along [0 0 0 1]", "guest": "Al on 1 of 16 Ru sites", "cell": "Ru15Al", "series": ["The ideal strength of hcp Ru in tension along [0 0 0 1], with a guest on 1 of 16 Ru sites", "The ideal strength of hcp Ru in tension along [0 0 0 1], by its share of Al on Ru sites"], "definition": "The crystal is stretched along [0 0 0 1], which is z, with its atoms and the other five stresses relaxed. The x axis is along [2 -1 -1 0]. The guests form an ordered, neutral superlattice, whether or not so much would dissolve. Its planes of guests can set the peak, so a random solution's strength may be quite different. The ideal strength is the first peak of the true stress against the engineering strain, along a path that keeps the cell's periodicity and the symmetry that the load leaves. It is an upper bound for a crystal with no defects, and real ones usually fail far below it.", "method": "r²SCAN, PBEsol and RPBE each relaxed the crystal and followed its own path, in VASP 6.6.1 (a patched build), in a cell of 16 atoms with 486 k-points and Methfessel–Paxton smearing of 0.2 eV. All values are from plane waves to 600 eV and the PAW datasets Ru_sv_GW and Al. Stresses were corrected for the basis's Pulay stress. An optimiser of ours relaxed whatever the load's symmetry leaves free, until what was left should change the stress by about 1% or 0.02 GPa, though a point, even the peak, can be some 6% high where the crystal is about to give way. The highest point was then nudged, within that symmetry, and relaxed again more tightly. A fall of under 2% or 0.12 GPa isn't counted as a peak. The peak is the highest calculated point, so its strain can be off by half a step, and its stress can be about 2% low. The runs had no spin. With no load, the cell was also relaxed from a shake, which found nothing over 0.015 eV lower. The pure host that it's compared with was followed in the same supercell, with only the symmetry of the guest's site, so that it too can give way by a soft phonon that those allow. The pure host's path, on its own usual k-mesh, was tested near its highest stress, and further back if it was unstable there. The test took the phonons by finite displacements (Phonopy), at the 18 wavevectors of a supercell of 36 atoms with 216 k-points, and long waves in every direction from the elastic constants under that stress. It misses instabilities at other wavevectors, and any that has healed by that strain. Wavevectors are in the conventional cell's reciprocal vectors. There is no spin–orbit coupling, zero-point motion or temperature.", "known_errors": "Values of this sort haven't been checked against measurements. In a sample of cases, a finer k-mesh with less smearing moved most peaks by under 1%, but several metals' by up to 7%. Where a curve pauses, the mesh can also decide whether that pause counts as the first peak, and so change the value severalfold. Single points in a second code, our DFT code, on the same structures gave most peak stresses within 2%, and all over 1 GPa within 6%. A metal's first slope is less certain than its peak. In tests of a metal with a guest, the finer mesh moved changes from the pure host of under 20% by up to 2 percentage points, so a smaller change means little.", "doubts": ["Some of these results are doubtful; see the notes after them."], "peak_stress_GPa": {"r2SCAN": 33.9, "PBEsol": 36.0, "RPBE": 30.1}, "agreement": "The methods span 5.9 GPa, or 18% of their mean size.", "strain_at_the_peak_percent": {"r2SCAN": 12.5, "PBEsol": 12.5, "RPBE": 12.5}, "how_the_path_ends": {"r2SCAN, PBEsol and RPBE": "The stress passes through a smooth peak."}, "earlier_instability": "Whether a distortion that the path forbids sets in earlier wasn't tested. In r²SCAN, in the pure host, the path becomes unstable at about 7.2% strain and 34.7 GPa, which is 65% of its highest stress of 53.2 in its own cell, by a soft phonon at q = (0, 0.333, 0). So the guest's cell may not reach its peak either.", "pure_host_peak_stress_on_the_same_k_points_GPa": {"r2SCAN": 45.5, "PBEsol": 47.7, "RPBE": 39.8}, "change_from_the_pure_host_percent": {"r2SCAN": -25.4, "PBEsol": -24.4, "RPBE": -24.4}, "agreement_on_the_change": "The methods agree on the sign. They span 1 percentage points, or 4% of their mean size.", "unstrained_crystal": {"space_group": "P-6m2 (187)", "conventional_cell_to_which_the_indices_refer_as_a_mean_over_the_supercell": {"r2SCAN": {"a_ang": 2.705, "c_ang": 4.27, "gamma": 120.0}, "PBEsol": {"a_ang": 2.693, "c_ang": 4.258, "gamma": 120.0}, "RPBE": {"a_ang": 2.736, "c_ang": 4.322, "gamma": 120.0}}, "volume_that_the_guest_adds_good_to_about_1_r2SCAN_ang3": 0.7, "structure_r2SCAN": {"cell_ang": [[5.411, 0.0, 0.0], [-2.705, 4.686, 0.0], [0.0, 0.0, 8.54]], "atoms_ang": ["Ru 1.350 0.783 3.226", "Ru 0.000 1.562 5.337", "Ru 1.350 0.783 7.449", "Ru -1.370 3.895 1.067", "Ru 0.000 3.120 3.226", "Ru -1.371 3.894 5.337", "Ru 0.000 3.120 7.449", "Ru 2.705 1.582 1.067", "Ru 4.061 0.783 3.226", "Ru 2.705 1.583 5.337", "Ru 4.061 0.783 7.449", "Ru 1.370 3.895 1.067", "Ru 2.705 3.124 3.199", "Ru 1.371 3.894 5.337", "Ru 2.705 3.124 7.476", "Al 0.000 1.562 1.067"]}}, "path_r2SCAN": {"columns": ["strain_percent", "stress_GPa", "energy_meV_per_atom", "volume_change_percent", "strain_along_x_percent", "strain_along_y_percent", "the_Ru–Ru_bond_that_stretches_most_ang"], "rows": ["0.0 | -0.01 | 0.0 | 0.0 | 0.0 | 0.0 | 2.636", "1.0 | 4.9 | 2.0 | 0.5 | -0.2 | -0.2 | 2.652", "2.5 | 11.8 | 12.4 | 1.3 | -0.6 | -0.6 | 2.678", "5.0 | 21.6 | 47.3 | 2.7 | -1.1 | -1.1 | 2.727", "7.5 | 29.4 | 99.8 | 4.3 | -1.5 | -1.5 | 2.785", "10.0 | 32.9 | 164.1 | 5.7 | -2.0 | -2.0 | 2.907", "12.5 | 33.9 | 232.2 | 7.1 | -2.4 | -2.4 | 3.015", "15.0 | 33.4 | 299.2 | 8.5 | -2.9 | -2.9 | 3.111", "17.5 | 31.7 | 363.2 | 10.0 | -3.3 | -3.3 | 3.2"]}, "path_PBEsol_strain_percent_and_stress_GPa": "0.0 0.0; 1.0 5.05; 2.5 12.1; 5.0 22.2; 7.5 30.3; 10.0 34.7; 12.5 36.0; 15.0 35.7; 17.5 34.3", "path_RPBE_strain_percent_and_stress_GPa": "0.0 -0.01; 1.0 4.34; 2.5 10.4; 5.0 19.1; 7.5 25.9; 10.0 29.1; 11.2 30.0; 12.5 30.1; 15.0 29.8; 17.5 28.4", "at_the_highest_stress_r2SCAN": {"space_group": "P-6m2 (187)", "stresses_xx_yy_zz_yz_xz_xy_GPa_tension_positive": [0.0, 0.0, 33.9, 0.0, 0.0, 0.0], "bonds_in_the_cell_with_their_lengths_unstrained_and_here_ang": ["6 Ru–Ru: 2.64 to 3.01", "6 Ru–Al: 2.66 to 3.00", "12 Ru–Ru: 2.67 to 3.00", "6 Ru–Ru: 2.62 to 2.70", "12 Ru–Ru: 2.63 to 2.70", "6 Ru–Ru: 2.63 to 2.67", "3 Ru–Ru: 2.67 to 2.65", "5 more sets", "6 Ru–Ru: 2.71 to 2.63", "3 Ru–Ru: 2.67 to 2.59", "3 Ru–Ru: 2.74 to 2.63"], "structure": {"cell_ang": [[5.28, 0.0, 0.0], [-2.64, 4.573, 0.0], [0.0, 0.0, 9.607]], "atoms_ang": ["Ru 1.324 0.760 3.785", "Ru 0.000 1.524 6.005", "Ru 1.324 0.760 8.224", "Ru -1.315 3.814 1.201", "Ru 0.000 3.053 3.785", "Ru -1.346 3.796 6.005", "Ru 0.000 3.053 8.224", "Ru 2.640 1.518 1.201", "Ru 3.956 0.760 3.785", "Ru 2.640 1.554 6.005", "Ru 3.956 0.760 8.224", "Ru 1.315 3.814 1.201", "Ru 2.640 3.048 3.387", "Ru 1.346 3.796 6.005", "Ru 2.640 3.048 8.623", "Al 0.000 1.524 1.201"]}}, "notes_on_the_results": {"doubts": ["At the highest stress, r²SCAN has a state with moments of up to 0.46 μB that is 9.1 meV an atom lower. On the same structure its stress is about 32.7 GPa, against 33.9 without spin."]}, "run_times": ["r²SCAN relaxation of the crystal, in VASP, 2 runs (2 atoms): 38 to 491 s each on 16 vCPUs (AMD EPYC).", "r²SCAN relaxations of the crystal with its guest, in VASP (16 atoms): 3,731 s on 32 vCPUs (AMD EPYC).", "r²SCAN relaxations along the path, in VASP, 11 runs (16 atoms): 762 to 1,897 s each on 32 vCPUs (AMD EPYC, Intel Xeon).", "r²SCAN relaxations along the path, in VASP (2 atoms): 994 s on 16 vCPUs (AMD EPYC).", "r²SCAN phonons and stiffness of the unstrained crystal, in VASP (36 atoms): 9,406 s on 32 vCPUs (AMD EPYC).", "r²SCAN phonons and stiffness of the strained crystal, in VASP, 4 runs (36 atoms): 5,567 to 13,178 s each on 32 vCPUs (AMD EPYC, Intel Xeon).", "r²SCAN relaxation of the crystal, in VASP (16 atoms): 401 s on 32 vCPUs (Intel Xeon).", "r²SCAN single point at the peak, and a trial of moments, in VASP (16 atoms): 1,267 s on 32 vCPUs (AMD EPYC).", "PBEsol relaxation of the crystal, in VASP, 2 runs (16 atoms): 425 to 448 s each on 32 vCPUs (AMD EPYC).", "PBEsol relaxations along the path, in VASP, 8 runs (16 atoms): 527 to 1,646 s each on 32 vCPUs (AMD EPYC, Intel Xeon).", "RPBE relaxation of the crystal, in VASP, 2 runs (16 atoms): 313 to 690 s each on 32 vCPUs (AMD EPYC).", "RPBE relaxations along the path, in VASP, 8 runs (16 atoms): 1,140 to 1,871 s each on 32 vCPUs (AMD EPYC, Intel Xeon)."]}